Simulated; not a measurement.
{"formula": "Y5AlSi5", "space_group": "Cmcm", "property": "plasma frequency and Fermi velocity", "method": {"name": "r²SCAN", "program": "The DFT code and BoltzTraP2 26.3.1", "known_error": "In our tests on 28 metals, its plasma frequencies missed the measured ones by 13% in the median and were mostly too high, most of all in the magnets Fe and FeSn, at 1.7 and 2.6 times the measured."}, "notes": ["BoltzTraP2 interpolated the bands from 4144 irreducible k-points. The sums over the Fermi surface are at 300 K, without spin–orbit coupling. The plasma frequency is Drude's, unscreened. All electrons are taken to have one mean free path λ, which isn't calculated. Correlations that make electrons heavier are left out."], "values": {"plasma_frequency_eV": 2.59, "rms_fermi_velocity_1e5_m_per_s": 3.37, "resistivity_times_mean_free_path_1e-16_ohm_m2": 26.6, "lowest_plasma_frequency_eV": 2.2, "highest_plasma_frequency_eV": 3.12, "resistivity_times_mean_free_path_along_best_axis_1e-16_ohm_m2": 18.2, "resistivity_times_mean_free_path_along_worst_axis_1e-16_ohm_m2": 36.2}, "structure": {"cell": {"a": 4.181, "b": 10.517, "c": 21.137}, "sites": [["Y", "4c", 0, 0.2915, 0.25], ["Y", "8f", 0, 0.0075, 0.157], ["Y", "8f", 0, 0.2951, 0.0645], ["Al", "4a", 0, 0, 0], ["Si", "4c", 0, 0.5742, 0.25], ["Si", "8f", 0, 0.2761, 0.6584], ["Si", "8f", 0, 0.4131, 0.5653]], "relaxed_in": "r²SCAN", "starting_structure": "a guess, made by putting other elements into another crystal's structure, and relaxing or resizing it with learned potentials"}, "ground_state": {"method": "r²SCAN", "program": "dft", "energy_above_hull_meV_per_atom": 5, "magnetic_order": "none"}, "notes_on_the_results": {"notes": ["The plasma frequency is 3.12 eV along c, 2.35 along a and 2.20 along b, with a root mean square of 2.59. On their own k-mesh, these sums have 0.48 states per eV and atom at the Fermi level.", "The resistivity times λ is 18.2 × 10⁻¹⁶ Ω m² along c, 32.9 along a and 36.2 along b, with a harmonic mean of 26.6."]}, "run_times": {"this_property": ["r²SCAN single point with band energies, 15 runs (22 atoms, 96 k-points): from 9 s (bands at 48 k-points) to 90 s (bands at 1,036 k-points) on 16 vCPUs (AMD EPYC), summing to 13 min.", "BoltzTraP2, band interpolation and Boltzmann transport, 5 runs (22 atoms, 9 bands): from 2 s (48 irreducible k-points) to 12 s (1,544 irreducible k-points) on 4 vCPUs (Intel Xeon), summing to 23 s.", "BoltzTraP2, band interpolation and Boltzmann transport (22 atoms, 9 bands, 4,144 irreducible k-points): 72 s on 32 vCPUs (AMD EPYC).", "Together these used 4.2 vCPU-hours."]}}